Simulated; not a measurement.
{"formula": "Hf4Mn", "space_group": "I4/m", "property": "plasma frequency and Fermi velocity", "method": {"name": "r²SCAN", "program": "The DFT code and BoltzTraP2 26.3.1", "known_error": "In our tests on 28 metals, its plasma frequencies missed the measured ones by 13% in the median and were mostly too high, most of all in the magnets Fe and FeSn, at 1.7 and 2.6 times the measured."}, "notes": ["BoltzTraP2 interpolated the bands from 294 irreducible k-points. The sums over the Fermi surface are at 300 K, without spin–orbit coupling. The plasma frequency is Drude's, unscreened. All electrons are taken to have one mean free path λ, which isn't calculated. Correlations that make electrons heavier are left out."], "structure": {"cell": {"a": 7.801, "c": 3.231}, "sites": [["Hf", "8h", 0.233, 0.4162, 0], ["Mn", "2a", 0, 0, 0]], "relaxed_in": "r²SCAN", "starting_structure": "a guess, made by putting other elements into a known structure and scaling its cell"}, "values": {"plasma_frequency_eV": 3.26, "rms_fermi_velocity_1e5_m_per_s": 3.13, "resistivity_times_mean_free_path_1e-16_ohm_m2": 15.6, "lowest_plasma_frequency_eV": 2.75, "highest_plasma_frequency_eV": 4.1, "resistivity_times_mean_free_path_along_best_axis_1e-16_ohm_m2": 10.3, "resistivity_times_mean_free_path_along_worst_axis_1e-16_ohm_m2": 21.1}, "ground_state": {"method": "r²SCAN", "program": "dft", "energy_above_hull_meV_per_atom": 82, "magnetic_order": "none"}, "notes_on_the_results": {"notes": ["The plasma frequency is 2.75 eV in the ab plane and 4.10 along c, with a root mean square of 3.26. On their own k-mesh, these sums have 0.81 states per eV and atom at the Fermi level.", "The resistivity times λ is 21.1 × 10⁻¹⁶ Ω m² in the ab plane and 10.3 along c, with a harmonic mean of 15.6."]}, "run_times": {"this_property": ["r²SCAN single point with band energies, 3 runs (5 atoms, 648 k-points): from 17 s (bands at 143 k-points) to 26 s (bands at 320 k-points) on 4 vCPUs (AMD EPYC), summing to 67 s.", "BoltzTraP2, band interpolation and Boltzmann transport, 2 runs (5 atoms, 5 bands): 2 s (143 irreducible k-points) and 3 s (294 irreducible k-points) on 4 vCPUs (AMD EPYC).", "Together these used 4.8 vCPU-minutes."]}}